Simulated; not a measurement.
{"formula": "La4Rh", "space_group": "Pm", "property": "orbital make-up of the electronic states", "method": {"name": "r²SCAN, with Löwdin's projections of the states", "program": "our DFT code", "known_error": "In our tests on 61 crystals, our DFT code and VASP agreed within 0.05 eV on a centre and 1 point on a share nine times in ten, but another choice of orbitals often changes a share by 10 to 60% of itself, and typically moves a centre by 0.1 eV, or by 0.3 for an early metal's d and 0.7 for a metal's p."}, "notes": ["Our DFT code projects the states on free atoms' orbitals, made orthogonal by Löwdin's method, and our own script averages over energy, so counts and shares are approximate.", "A shell's centre is the mean energy of the middle 80% of its filled states, over all its element's atoms, and its marks are the means around their 10% and 90% points. Its count includes its share of the bonds, so a formally empty shell has one too.", "Energies are from the Fermi level, and states are counted down to −12 eV, or −17 for La 5d. A shell may have gaps between its marks, so its centre is a mean and needn't be a level. Weight in a distant band can pull a mark far out, and the centre too.", "Densities of states are of both spins, and are converged to about 5%, except beside narrow peaks and in dips. Those at the Fermi level are averaged over about 0.1 eV, so beside a steep edge they take in its tail.", "The rest of the states lies in shells that aren't named, such as most elements' outer s, or in no orbital, as between the atoms. Most metals' empty p shells aren't projected on, so their neighbours' counts and shares take in part of that weight.", "The d shell of La is wide enough to take in part of the neighbours' states, so its weight in the filled states and at the Fermi level can be too high.", "The f shell of La is empty in the free atom, so its count is mixed in from other states, and its weight in the filled states and at the Fermi level depends much on the projection."], "caution": "The crystal's structure or ground state is in some doubt; see the notes after the results.", "values": {"filled_shells": {"La 5d": {"electrons_per_atom": 2.2, "centre_eV": -1.26, "lower_mark_eV": -2.9, "upper_mark_eV": -0.2}, "La 4f": {"electrons_per_atom": 0.1, "centre_eV": -1.37, "lower_mark_eV": -2.9, "upper_mark_eV": -0.1}, "Rh 4d": {"electrons_per_atom": 8.3, "centre_eV": -2.73, "lower_mark_eV": -3.1, "upper_mark_eV": -2.0}}, "states_at_the_fermi_level_per_eV_per_atom": 1.09, "mean_states_per_eV_per_atom_in_ranges_from_the_fermi_level": {"−1.5 to 0 eV": 1.07, "−0.3 to 0 eV": 1.13, "0 to 0.3 eV": 1.23, "0 to 1.5 eV": 1.55}, "shares_at_the_fermi_level_percent": {"La 5d": 76, "La 4f": 7, "Rh 4d": 5, "the rest": 13}, "states_at_the_fermi_level_per_eV_per_atom_of_its_element": {"La 5d": 1.03, "La 4f": 0.1, "Rh 4d": 0.25}}, "structure": {"cell": {"a": 6.635, "b": 10.325, "c": 7.3, "beta": 90.53}, "sites": [["La", "1a", 0, 0, 0], ["La", "1a", 0.193, 0, 0.5024], ["La", "1b", 0.5041, 0.5, 0.5572], ["La", "1b", 0.6864, 0.5, 0.0788], ["La", "2c", 0.0084, 0.3191, 0.7113], ["La", "2c", 0.1739, 0.3189, 0.2136], ["La", "2c", 0.5197, 0.1776, 0.8751], ["La", "2c", 0.6728, 0.1815, 0.3728], ["Rh", "1a", 0.4172, 0, 0.17], ["Rh", "1a", 0.7719, 0, 0.67], ["Rh", "1b", 0.9299, 0.5, 0.4173]], "relaxed_in": "r²SCAN", "starting_structure": "a guess, made by putting other elements into another crystal's structure, and relaxing or resizing it with learned potentials"}, "ground_state": {"method": "r²SCAN", "program": "our DFT code", "energy_above_hull_meV_per_atom": 21, "magnetic_order": "ferromagnetic", "kind_of_order_is_decided_in_this_method": false}, "notes_on_the_results": {"notes": ["Within 1.5 eV of the Fermi level the density of states, per eV and atom and averaged over about 0.1 eV, is highest (2.18) at the upper end of that range. Within 1.5 eV of the Fermi level it is lowest (0.65) at the lower end of that range.", "The remaining notes are on the crystal's structure and ground state.", "The magnetic order is undecided, since the lowest states are too close to rank with confidence. DFT often gives a metal weak moments that the real one lacks, so this one's may not be real."]}, "run_times": {"this_property": ["Our DFT code, r²SCAN single point with density of states (15 atoms, 120 k-points, 630-point k-mesh for the density of states, spin-polarised): 13 min on 16 vCPUs (AMD EPYC)."]}}